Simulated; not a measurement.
{"what": "One H atom of 25 eV hits bare Si(100), with buckled dimers (p(2×2)), after adding 13.5 F per nm², along the normal, as an ion from a plasma would", "aimed_at": "point 1 of an evenly scattered sequence", "series": "Other records change one of the energy, the projectile, the angle, the aim and the surface.", "method": "Born–Oppenheimer dynamics on r²SCAN forces from plane-wave PAW DFT in VASP, at a cutoff of 400 eV, with the PAW files Si_GW, H_GW and F_GW_new, the Γ point, Gaussian smearing of 0.08 eV and no dipole correction. Our script moved the atoms by velocity Verlet, with a varying time step. The slab was relaxed in r²SCAN, to forces of 0.04 eV/Å, and starts at rest, with no thermal or zero-point motion. The H arrives as a neutral atom with 25 eV far from the surface, and stands for an ion that has been neutralised on its way in. It starts spin-polarised, and the total spin is free to change. The atoms at the slab's back are on weak springs, with friction and a mass of at least 16 daltons, so that they take up the shock as a deep solid would. Atoms over 6.1 Å to the side of the first contact have a weaker friction, which takes up what would have spread sideways, unless the projectile has touched them or they're off their sites. Spin-polarised states are tried as atoms come loose. They're also tried every 70 steps while a bond is broken. From 25 fs on, up to 32 more trials come every four steps while a recoil of B, C, N, O, S, Se, Mo or W that has been torn from its bonds has no moment, or has come back with a high spin (when a lower one is tried), and up to 20 of them every ten steps while a bond is broken and there's no spin. A torn recoil counts as loose. If a trial's state is lower, and the atom or group that gains the moment is loose, that gets the difference back as motion, having been pulled back by too high a state. Otherwise the difference is lost. Whatever comes clear of the slab is taken out of the cell, and its energy is corrected for the rest of its way by calculating it and the slab apart. The run ends 60 fs after the last atom had 1 eV or was on its way out, or at a limit of time or steps. It goes on for up to 510 fs after the hardest collision while a halogen, or a projectile heavier than He, is driven in and most of the energy is potential, since it may then rebound. If a bond has changed, an atom other than H is over 2 Å from its place, or the slab has gained or lost an atom, it's then relaxed with its back held, which is a sudden quench. Any fall to another spin state that VASP made by itself, between trials, counts in the total's error.", "surface": "The slab was cut from the bulk crystal, with 7 atomic layers and an H-capped back. The lowest 2 layers and their H are held. The p(2×2) buckling stands in for the real face's closely related c(4×2). The modified layer is the lowest of 15,369 structures that a search on learned potentials tried, of which r²SCAN+rVV10 in our DFT code relaxed and ranked the best. It needn't be the form that a plasma leaves. For this impact it was repeated sideways, to 2 times the area. The cell is Si₁₁₂F₃₂H₃₂, over 236 Å², and 10.9 Å thick. Here only 64 atoms count as its back, and the rest are free. Before the impact, as judged by distance, 32 of the cell's 32 F atoms are already bonded to the host (as 4 SiF, 8 SiF₂ and 4 SiF₃).", "known_errors": "This is one trajectory, and no yield or mean. The first collision changes smoothly with the aim and the energy, but what leaves and what damage stays can change wholly with a shift of a few tenths of an Å, as a real surface's vibrations would bring. The surface is undamaged, where one under a plasma is soon disordered. The electrons stay in their ground state, so an ion's neutralisation energy and any heating of the electrons are left out. Along the part of its path that lies no more than 1 Å outside the slab, Lindhard and Scharff's formula puts the projectile's loss to them at 5.4 eV (21% of its energy), which is only a rough guide for so slow an atom. The usual cells' sizes and frictions were tested with the learned potential NEP89 and a ZBL repulsion, on 780 impacts of Ar at 25 to 75 eV on 13 surfaces, against cells of about 800 to 1,500 atoms, which for the amorphous ones were wider but no deeper. The projectile's fate was the same in 97%, and the energy that it kept differed by a mean 0.4% of the impact's. Where either cell lost an atom off its top, both lost as many in about 70%. The counts of broken bonds differed by 28% of their mean. This sort of impact hasn't been checked against measurements.", "depths": "Depths count down from the host's top, which is the highest atom of its own elements in the slab at rest, outside any loose molecule, and are negative above that. Bonds are judged by distance.", "first_atoms_near_the_line_of_flight_in_r²SCAN": [{"atom": "F", "depth_Å": -0.98, "off_the_line_by_Å": 0.72, "bonded_to": "1 Si", "its_shortest_bond_Å": 1.6, "Bader_charge_e": -0.84}, {"atom": "Si", "depth_Å": 0.19, "off_the_line_by_Å": 1.81, "bonded_to": "3 Si and 1 F", "its_shortest_bond_Å": 1.6, "Bader_charge_e": 0.87}, {"atom": "F", "depth_Å": 0.81, "off_the_line_by_Å": 1.44, "bonded_to": "1 Si", "its_shortest_bond_Å": 1.62, "Bader_charge_e": -0.86}, {"atom": "Si", "depth_Å": 2.35, "off_the_line_by_Å": 1.8, "bonded_to": "4 Si", "its_shortest_bond_Å": 2.33}], "outcome_in_r²SCAN": "The H goes right through the slab, and keeps 20.88 eV (83.5% of its energy). Nothing else leaves within 107 fs. No bond is left broken or new.", "the_trajectory_in_r²SCAN": {"fs": 107, "steps": 354, "its_closest_approaches_Å": {"F": 0.77, "H": 0.63, "Si": 0.78}, "what_came_clear": [{"what": "H", "through": "the back", "clear_after_fs": 45, "kinetic_energy_far_away_eV": 20.88, "degrees_from_the_normal": 49, "turned_by_degrees": 49, "cost_of_the_rest_of_its_way_when_taken_out_eV": 0.01}], "greatest_kinetic_energy_of_one_of_the_slab's_atoms_eV": {"Si": {"in_the_trajectory": 1.39, "from_a_head-on_collision_of_two_free_atoms": 3.34}, "F": {"in_the_trajectory": 0.08, "from_a_head-on_collision_of_two_free_atoms": 4.78}}, "where_the_energy_is_at_the_end_eV": {"the_motion_of_all_that_left": 20.88, "the_motion_of_all_that_stayed": 1.24, "potential_energy": 1.28, "taken_up_by_friction": 1.44, "lost_in_changes_of_electronic_state": 0.0, "lost_by_the_total's_error": 0.16}, "some_steps": {"columns": ["fs", "the projectile's depth, Å", "its kinetic energy, eV", "its nearest atom, Å", "the slab's kinetic energy, eV", "the potential energy, eV"], "rows": [[0.1, -3.74, 25.01, "F 2.85", 0.0, -0.01], [1.0, -3.11, 24.98, "F 2.25", 0.0, 0.03], [2.0, -2.48, 24.66, "F 1.66", 0.0, 0.34], [2.9, -1.85, 23.7, "F 1.14", 0.0, 1.3], [3.8, -1.23, 22.31, "F 0.78", 0.01, 2.71], [4.8, -0.62, 23.58, "F 0.94", 0.06, 1.38], [5.7, -0.01, 23.51, "F 1.41", 0.09, 1.44], [6.6, 0.6, 23.57, "F 1.01", 0.11, 1.36], [12.5, 4.37, 9.77, "Si 0.78", 0.53, 14.81], [15.4, 4.79, 23.29, "Si 1.51", 1.44, 0.23], [25.3, 7.24, 21.1, "Si 1.25", 1.44, 2.35], [34.7, 9.3, 21.5, "Si 1.80", 1.69, 1.45], [44.7, 12.76, 20.89, "H 3.02", 1.47, 1.9], [86.0, null, null, null, 1.45, 1.26]]}}, "the_hardest_collision": {"about": "The step with the greatest force on the projectile, before anything had left. Its potential energy counts from the slab at rest and the projectile far away, and is a single point in each method on r²SCAN's structures. ", "fs": 12.5, "depth_Å": 4.37, "nearest_atom": "Si", "distance_Å": 0.78, "r²SCAN_force_eV_per_Å": 69.4, "the_projectile's_kinetic_energy_eV": 9.77, "potential_energy_eV": {"r²SCAN": 14.81, "r²SCAN+rVV10": 14.79, "PBEsol": 14.63, "RPBE": 14.92}, "the_methods'_spread": "0.29 eV, which is 1% of the impact's energy", "potential_energy_in_tests_eV": {"r²SCAN with a cutoff of 600 eV": 14.75, "r²SCAN with more k-points": 14.9}}, "starting_structure": {"about": "36 atoms at and beneath the first contact, relaxed in r²SCAN. All places are in Cartesian Å, with x and y from the aim, and z from the host's top. The line of flight crosses x = y = 0 at z = 2.95.", "cell": [[10.872, 10.872, 0.0], [-10.872, 10.872, 0.0], [0.0, 0.0, 24.9]], "r²SCAN_gap_on_these_k-points_eV": 1.62, "atoms": ["F 0.38 0.60 0.98", "F -2.54 -1.67 0.95", "F 3.35 3.50 0.78", "F 3.62 0.01 0.70", "F 1.20 4.84 0.59", "F 1.09 -2.90 0.53", "F -4.49 2.67 0.50", "F -1.41 4.64 0.39", "F 4.21 -2.55 0.37", "F -4.62 -0.41 0.35", "Si 1.97 3.58 0.00", "Si 1.03 1.49 -0.19", "Si -3.22 -0.88 -0.23", "F -2.96 -4.29 -0.22", "F -2.40 0.46 -0.53", "F 3.19 -4.66 -0.55", "Si 3.11 0.36 -0.78", "F -0.44 -1.37 -0.81", "Si 0.69 -2.52 -0.96", "Si -4.84 2.99 -1.02", "Si 4.85 1.30 -2.12", "Si -0.44 -4.18 -2.14", "Si 2.34 -1.38 -2.16", "Si -3.13 4.01 -2.23", "Si -3.62 -1.88 -2.29", "Si 0.19 1.79 -2.35", "Si 1.89 3.54 -2.37", "Si -4.59 -0.07 -3.47", "Si -1.69 2.68 -3.48", "Si -1.81 -2.81 -3.51", "Si 3.74 -2.72 -3.51", "Si 1.02 -0.02 -3.59", "Si 3.64 2.65 -3.61", "Si -3.13 1.29 -4.78", "Si -0.45 -1.38 -4.83", "Si 2.35 1.28 -5.00"]}, "run_times": ["r²SCAN relaxation in VASP (176 atoms): 3,871 s on 32 vCPUs (AMD EPYC).", "single points of a free atom or molecule in VASP, in several spin states (r²SCAN), 2 runs (1 atoms): 30 s each on 16 vCPUs (AMD EPYC).", "a leg of a r²SCAN trajectory in VASP, 8 runs (177 atoms): 1,163 to 7,472 s each on 32 vCPUs (AMD EPYC, Intel Xeon).", "single points in VASP (r²SCAN, r²SCAN+rVV10, PBEsol, RPBE), 2 runs (176 to 177 atoms): 600 to 708 s each on 32 vCPUs (AMD EPYC, Intel Xeon).", "single points of a free atom or molecule in VASP, in several spin states (r²SCAN, r²SCAN+rVV10, PBEsol, RPBE) (1 atoms): 65 s on 16 vCPUs (AMD EPYC).", "r²SCAN single point in VASP, with Bader's charges by critic2 (176 atoms): 1,008 s on 32 vCPUs (AMD EPYC).", "single point in VASP (r²SCAN), 4 runs (176 to 177 atoms): 667 to 1,021 s each on 32 vCPUs (AMD EPYC, Intel Xeon)."]}